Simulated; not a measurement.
{"title": "Ordered monolayers of R–OH (R = octadecyl) on bare monoclinic HfO₂(-111)", "method": "Plane-wave PAW DFT in VASP 6.6.1, at 0 K with no vibrations. rev-vdW-DF2 relaxed the structures, and r²SCAN+rVV10, optB88-vdW and BEEF-vdW are single points on those. The three vdW-DFs use VASP's recommended PAW datasets at 500 eV, and r²SCAN+rVV10 harder ones at 600 eV. The single points have real-space projectors, a dipole correction and on a metal a finer mesh of k-points than the relaxations. Smearing is Gaussian, of 0.15 eV on a metal and otherwise 0.03, and energies are extrapolated to none. At each density, rigid molecules with extended chains were packed from random starts, the learned potential PET-MAD-S with D3 relaxed and varied the best of those, and DFT relaxed the lowest few. The free molecule is the lowest of up to four conformers, with its chain extended. A second search on the potential began from the lowest arrangements of the heads and their protons that it had found with ethyl tails.", "known_errors": "This kind of calculation missed our marks against measured monolayers, each of which was compared at its measured density, or else at the one with the lowest energy per molecule. For 33 layers the change of work function was off by 0.5 to 0.6 eV (69 to 87%, by the functional), mostly too negative, which is about as poor as guessing one value. Only 8 of those were measured from a clean face, and there rev-vdW-DF2 was off by 0.4 eV (56%). The tilts of 22 were off by 23° (109%), mostly too large. The thicknesses of 13 were off by 18%, and the densities of 18 by 19%, both mostly too small. The energies are unchecked. A second, harder search of 55 random layers found a packing over 0.1 eV lower for 3 of them, by up to 0.3 eV (16%). It moved their changes of work function, which depend strongly on the packing, by about 0.14 eV (12%) on average, and by up to 1.6 eV. Finer k-points moved 16 layers' energies by at most 0.02 eV (0.3% on average). The layer is a perfect crystal with at most three molecules in its cell, on a flat face. So small a cell can space the heads unevenly, which overstates a layer's crowding. A real layer has disordered chains, domains and pinholes, and may rebuild the face, as thiolates do on Cu, Ag and Au by binding adatoms. The search started from the stated form of the head, with acidic protons free to move, so another form may be lower. No barrier to forming the layer, or to its falling apart, was calculated. The energies leave out the entropy that a gas loses on binding, and any solvent, so they don't by themselves say which density forms. ", "face": {"name": "bare monoclinic HfO₂(-111)", "made": "The slab was cut from the bulk crystal, with 3 trilayers, of which the lowest is held. Its back is bare and relaxed. It keeps the lattice constants of r²SCAN+rVV10, and was relaxed again in each layer's own cell."}, "molecule": {"formula": "C₁₈H₃₈O", "smiles": "OCCCCCCCCCCCCCCCCCC", "R": "octadecyl"}, "equation": "R–OH → RO* + H*", "notation": "* marks what is on the face, and a negative energy is downhill from the clean face and the gas. The H* is on one of the face's anions. A tilt is from the face's normal, and the thickness runs from the clean face's highest atom to each molecule's highest, both other than H, and is averaged over the cell's molecules. The change of work function is that of the vacuum level over the face, against that under the slab. It leaves out band bending.", "layers": [{"molecules_per_nm²": 4.58, "area_per_molecule_Å²": 21.8, "molecules_in_the_cell": 2, "k_points": "3×3", "energy_of_the_equation_per_molecule_eV": {"rev-vdW-DF2": -2.78, "r²SCAN+rVV10": -3.0, "optB88-vdW": -3.46, "BEEF-vdW": -1.83}, "energy_per_area_in_rev-vdW-DF2_eV_per_nm²": -12.7, "change_of_work_function_eV": {"rev-vdW-DF2": -1.83, "r²SCAN+rVV10": -1.8, "optB88-vdW": -1.83, "BEEF-vdW": -1.75}, "tilt_of_each_tail_degrees": [41, 41], "thickness_Å": 18.4, "gauche_bonds_within_the_cell's_tails": 0, "each_molecule's_bonds_to_the_face_Å": ["O–Hf 2.13", "O–Hf 2.23"], "packings_relaxed_with_the_potential": 480, "DFT's_other_packings_above_it_eV_per_molecule": [0.08, 0.19], "notes_on_the_results": {"doubts": ["Protons moved as it relaxed. In each cell the molecules have given 1 to the face, where by the equation they give 2. The values are of the relaxed structure."]}}, {"molecules_per_nm²": 2.29, "area_per_molecule_Å²": 43.7, "molecules_in_the_cell": 1, "k_points": "3×3", "energy_of_the_equation_per_molecule_eV": {"rev-vdW-DF2": -3.01, "r²SCAN+rVV10": -3.19, "optB88-vdW": -3.65, "BEEF-vdW": -2.42}, "energy_per_area_in_rev-vdW-DF2_eV_per_nm²": -6.9, "change_of_work_function_eV": {"rev-vdW-DF2": -0.62, "r²SCAN+rVV10": -0.59, "optB88-vdW": -0.62, "BEEF-vdW": -0.56}, "tilt_of_each_tail_degrees": [66], "thickness_Å": 10.7, "gauche_bonds_within_the_cell's_tails": 0, "each_molecule's_bonds_to_the_face_Å": ["O–Hf 2.02"], "packings_relaxed_with_the_potential": 230, "DFT's_other_packings_above_it_eV_per_molecule": [0.02, 0.1]}], "between_the_densities": {"molecules_per_nm²_with_the_lowest_energy_per_molecule": {"rev-vdW-DF2": 2.29, "r²SCAN+rVV10": 2.29, "optB88-vdW": 2.29, "BEEF-vdW": 2.29}, "one_density_is_within_0.05_eV_of_the_lowest_in_every_method": true, "energy_of_each_added_molecule_eV": {"from 2.29 to 4.58 per nm²": {"rev-vdW-DF2": -2.6, "r²SCAN+rVV10": -2.8, "optB88-vdW": -3.3, "BEEF-vdW": -1.3}}, "note": "An added molecule's energy is a small difference between two layers, which magnifies their errors several times."}, "structure_of_one_layer": {"molecules_per_nm²": 4.58, "cell_Å": [[6.265, 3.678, 0.0], [-5.605, 3.678, 0.0], [0.0, 0.0, 54.0]], "atoms_Å": ["O -3.95 3.17 1.00 held", "O 4.99 4.09 1.45 held", "O -1.22 4.18 1.55 held", "Hf -2.43 2.31 1.90 held", "O 2.56 4.31 1.95 held", "Hf 3.79 2.56 2.16 held", "Hf 0.65 3.77 2.45 held", "O 1.77 1.99 2.14 held", "Hf -5.03 3.99 2.42 held", "O 0.22 5.78 2.94 held", "O -0.57 2.21 3.15 held", "O -3.36 3.06 3.49 held", "O 3.73 2.90 4.13", "O 1.03 3.85 4.50", "O 0.23 0.27 4.74", "Hf -0.11 5.70 5.03", "O -1.39 4.10 5.23", "Hf -0.28 2.25 5.30", "Hf -3.34 3.49 5.49", "O -2.22 1.67 5.56", "Hf 2.76 3.79 5.75", "O 1.79 1.81 6.05", "O 1.62 5.61 6.28", "O 4.50 2.90 6.60", "O -0.22 2.68 7.33", "O -3.01 3.55 7.67", "O 2.41 3.68 7.84", "Hf 1.49 1.72 8.19", "O -5.37 3.80 8.55", "Hf 2.03 5.65 8.54", "Hf 4.50 3.22 8.54", "O 0.07 5.09 8.77", "Hf -1.26 3.51 8.90", "O -2.20 1.51 9.07", "O -2.34 5.38 9.28", "O 0.50 2.63 9.85", "O 2.05 5.95 10.64", "C 0.99 6.56 11.35", "C 1.13 6.57 12.88", "C 0.30 7.72 13.46", "C 0.29 7.86 14.98", "C -0.48 9.10 15.44", "C -0.57 9.29 16.95", "C -1.34 10.55 17.35", "C -1.45 10.77 18.86", "C -2.23 12.03 19.24", "C -2.33 12.24 20.75", "C -3.11 13.50 21.15", "C -3.20 13.70 22.67", "C -3.97 14.95 23.08", "C -4.06 15.14 24.59", "C -4.83 16.40 25.00", "C -4.93 16.60 26.52", "C -5.70 17.86 26.91", "C -5.82 18.07 28.42", "H 0.04 6.06 11.08", "H 0.88 7.62 11.01", "H 0.82 5.60 13.31", "H 2.19 6.70 13.16", "H -0.75 7.63 13.09", "H 0.67 8.67 13.03", "H -0.16 6.95 15.44", "H 1.33 7.91 15.36", "H -1.51 9.07 15.02", "H -0.01 10.00 15.00", "H -1.05 8.41 17.41", "H 0.45 9.33 17.38", "H -0.87 11.44 16.88", "H -2.36 10.50 16.91", "H -0.43 10.82 19.29", "H -1.93 9.89 19.32", "H -3.25 11.98 18.81", "H -1.75 12.91 18.78", "H -2.80 11.36 21.22", "H -1.31 12.29 21.18", "H -4.13 13.45 20.73", "H -2.64 14.39 20.69", "H -3.67 12.81 23.13", "H -2.18 13.74 23.09", "H -3.50 15.84 22.62", "H -5.00 14.91 22.65", "H -3.04 15.18 25.02", "H -4.54 14.25 25.05", "H -4.35 17.29 24.55", "H -5.85 16.36 24.57", "H -5.42 15.72 26.98", "H -3.92 16.64 26.95", "H -5.21 18.74 26.45", "H -6.71 17.83 26.46", "H -6.34 17.23 28.90", "H -6.37 19.00 28.65", "H -4.82 18.15 28.88", "O 3.71 -0.48 11.01", "C 3.99 0.22 12.24", "C 3.15 1.47 12.48", "C 3.13 1.79 13.98", "C 2.32 3.03 14.35", "C 2.25 3.22 15.87", "C 1.47 4.46 16.30", "C 1.40 4.62 17.82", "C 0.63 5.87 18.26", "C 0.55 6.03 19.78", "C -0.21 7.27 20.22", "C -0.29 7.45 21.73", "C -1.07 8.70 22.15", "C -1.15 8.88 23.67", "C -1.93 10.14 24.08", "C -2.01 10.33 25.60", "C -2.78 11.59 26.01", "C -2.87 11.79 27.52", "C -3.63 13.05 27.92", "H 5.07 0.46 12.22", "H 3.83 -0.50 13.06", "H 3.51 2.32 11.89", "H 2.12 1.28 12.13", "H 4.17 1.91 14.34", "H 2.73 0.92 14.53", "H 2.76 3.92 13.87", "H 1.30 2.94 13.94", "H 3.28 3.28 16.28", "H 1.79 2.33 16.33", "H 1.94 5.36 15.85", "H 0.45 4.42 15.88", "H 0.93 3.72 18.25", "H 2.42 4.66 18.23", "H -0.40 5.83 17.85", "H 1.10 6.76 17.82", "H 1.58 6.06 20.19", "H 0.09 5.13 20.23", "H 0.26 8.17 19.77", "H -1.24 7.24 19.80", "H 0.73 7.49 22.15", "H -0.77 6.56 22.18", "H -0.59 9.59 21.70", "H -2.09 8.66 21.73", "H -1.62 7.99 24.12", "H -0.13 8.93 24.09", "H -2.95 10.09 23.66", "H -1.45 11.03 23.63", "H -2.49 9.44 26.06", "H -0.99 10.37 26.02", "H -2.30 12.48 25.55", "H -3.80 11.55 25.58", "H -3.36 10.90 27.97", "H -1.85 11.81 27.94", "H -3.14 13.95 27.52", "H -3.68 13.17 29.02", "H -4.66 13.04 27.54", "H -2.87 2.78 10.99", "H 0.28 2.08 10.61"]}, "run_times": ["rev-vdW-DF2 relaxation of a molecule in VASP, with the learned potential PET-MAD-S choosing the steps, 2 runs (57 atoms): 377 to 434 s each on 32 vCPUs (AMD EPYC).", "single points of a molecule in VASP, in rev-vdW-DF2, optB88-vdW, BEEF-vdW (57 atoms): 462 s on 32 vCPUs (AMD EPYC).", "single points of a molecule in VASP, in r²SCAN+rVV10 (57 atoms): 810 s on 32 vCPUs (AMD EPYC).", "search over packings with the learned potential PET-MAD-S and D3, 6 runs (54 to 150 atoms): 371 to 2,045 s each on 32 vCPUs (AMD EPYC, Intel Xeon).", "rev-vdW-DF2 relaxation in VASP, with the learned potential PET-MAD-S choosing the steps, 6 runs (93 to 150 atoms): 764 to 20,203 s each on 32 vCPUs (AMD EPYC).", "rev-vdW-DF2 relaxation in VASP, with the learned potential PET-MAD-S choosing the steps, 3 runs (36 atoms): 842 to 1,097 s each on 16 vCPUs (AMD EPYC).", "single points in VASP, in rev-vdW-DF2, optB88-vdW, BEEF-vdW, 2 runs (93 to 150 atoms): 712 to 1,594 s each on 32 vCPUs (AMD EPYC).", "single points in VASP, in r²SCAN+rVV10, 3 runs (36 to 150 atoms): 798 to 2,029 s each on 32 vCPUs (AMD EPYC).", "single points in VASP, in rev-vdW-DF2, with spin, 2 runs (93 to 150 atoms): 704 to 1,054 s each on 32 vCPUs (AMD EPYC).", "single points in VASP, in rev-vdW-DF2, optB88-vdW, BEEF-vdW (36 atoms): 803 s on 16 vCPUs (AMD EPYC).", "search over packings with the learned potential PET-MAD-S and D3, 6 runs (45 to 93 atoms): 185 to 535 s each on 16 vCPUs (AMD EPYC)."]}